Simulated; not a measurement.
{"formula": "Ca4Au9Al13", "space_group": "P-6m2", "property": "orbital make-up of the electronic states", "method": {"name": "r²SCAN, with Löwdin's projections of the states", "program": "our DFT code", "known_error": "In our tests on 61 crystals, our DFT code and VASP agreed within 0.05 eV on a centre and 1 point on a share nine times in ten, but another choice of orbitals often changes a share by 10 to 60% of itself, and typically moves a centre by 0.1 eV, or by 0.3 for an early metal's d and 0.7 for a metal's p."}, "notes": ["Our DFT code projects the states on free atoms' orbitals, made orthogonal by Löwdin's method, and our own script averages over energy, so counts and shares are approximate.", "A shell's centre is the mean energy of the middle 80% of its filled states, over all its element's atoms, and its marks are the means around their 10% and 90% points. Its count includes its share of the bonds, so a formally empty shell has one too.", "Energies are from the Fermi level, and states are counted down to −12 eV, or −17 for Al 3p. A shell may have gaps between its marks, so its centre is a mean and needn't be a level. Weight in a distant band can pull a mark far out, and the centre too.", "Densities of states are of both spins, and are converged to about 5%, except beside narrow peaks and in dips. Those at the Fermi level are averaged over about 0.1 eV, so beside a steep edge they take in its tail.", "The rest of the states lies in shells that aren't named, such as most elements' outer s, or in no orbital, as between the atoms. Most metals' empty p shells aren't projected on, so their neighbours' counts and shares take in part of that weight.", "The empty d shell of Ca is projected on for the shares, and not for the counts.", "The d shell of Ca is wide enough to take in part of the neighbours' states, so its weight at the Fermi level can be too high.", "These states are calculated without spin–orbit coupling, which would split Au 5d."], "structure": {"cell": {"a": 11.701, "c": 4.181}, "sites": [["Ca", "1a", 0, 0, 0], ["Ca", "3k", 0.4616, 0.5384, 0.5], ["Au", "3j", 0.2106, 0.7894, 0], ["Au", "3j", 0.5794, 0.4206, 0], ["Au", "3k", 0.8777, 0.1223, 0.5], ["Al", "1c", "1/3", "2/3", 0], ["Al", "3k", 0.1347, 0.8653, 0.5], ["Al", "3k", 0.7498, 0.2502, 0.5], ["Al", "6l", 0.3215, 0.0413, 0]], "relaxed_in": "r²SCAN", "starting_structure": "a guess, made by putting other elements into another crystal's structure, and relaxing or resizing it with learned potentials"}, "values": {"filled_shells": {"Au 5d": {"electrons_per_atom": 9.6, "centre_eV": -5.81, "lower_mark_eV": -6.9, "upper_mark_eV": -4.5}, "Al 3p": {"electrons_per_atom": 2.5, "centre_eV": -3.64, "lower_mark_eV": -7.9, "upper_mark_eV": -0.5}}, "states_at_the_fermi_level_per_eV_per_atom": 0.34, "mean_states_per_eV_per_atom_in_ranges_from_the_fermi_level": {"−1.5 to 0 eV": 0.37, "−0.3 to 0 eV": 0.34, "0 to 0.3 eV": 0.33, "0 to 1.5 eV": 0.29}, "shares_at_the_fermi_level_percent": {"Al 3p": 54, "Ca 3d": 16, "Au 5d": 8, "the rest": 22}, "states_at_the_fermi_level_per_eV_per_atom_of_its_element": {"Ca 3d": 0.36, "Au 5d": 0.079, "Al 3p": 0.36}}, "ground_state": {"method": "r²SCAN", "program": "our DFT code", "energy_above_hull_meV_per_atom": 0, "magnetic_order": "none"}, "notes_on_the_results": {"notes": ["Within 1.5 eV of the Fermi level the density of states, per eV and atom and averaged over about 0.1 eV, is highest (0.43) at −0.35 eV. Within 1.5 eV of the Fermi level it is lowest (0.22) at the upper end of that range."]}, "run_times": {"this_property": ["Our DFT code, r²SCAN single point with density of states, 2 runs (26 atoms, 144 k-points, 784-point k-mesh for the density of states): 53 to 55 s each on 16 vCPUs (AMD EPYC).", "Of these, the runs added for the analysis of the shells (methods run: r²SCAN) used 15 vCPU-minutes.", "Of these, the runs added for the analysis of the Fermi level (methods run: r²SCAN) used 14 vCPU-minutes.", "A calculation may also rest on runs that weren't added for it."]}}